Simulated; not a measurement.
{"formula": "V12Rh3Pt", "space_group": "Pmmm", "property": "Bader charges", "method": {"name": "r²SCAN, with Bader's analysis of the density", "program": "our DFT code", "known_error": "In our tests on over 100 crystals, our DFT code's and VASP's mean charges of an element differed by 0.01 e in the median, and by about 0.3 e at most, in perchlorates, where our DFT code's match a calculation with all the electrons."}, "notes": ["Sites are numbered by element in the order of the structure's list, and are given only where an element's atoms differ by 0.05 e or more.", "A Bader charge is not an oxidation state: in a salt it's usually smaller, and in an alloy it also counts how the atoms share the space.", "Our own script averages the atoms' charges, and gives any maximum of the density on a bond between two like atoms of a non-metal or metalloid to those atoms.", "Electrons between the atoms, as in an electride, count as an atom's unless the density has a maximum there.", "The values leave out spin–orbit coupling."], "structure": {"cell": {"a": 4.756, "b": 4.756, "c": 9.511}, "sites": [["V", "2m", 0, 0.2501, 0], ["V", "2n", 0, 0.2481, 0.5], ["V", "2s", 0.5, 0, 0.1246], ["V", "2s", 0.5, 0, 0.3738], ["V", "4x", 0.2492, 0.5, 0.2483], ["Rh", "1f", 0.5, 0.5, 0], ["Rh", "2q", 0, 0, 0.2499], ["Pt", "1h", 0.5, 0.5, 0.5]], "relaxed_in": "r²SCAN", "starting_structure": "a guess, made by putting other elements into another crystal's structure, and relaxing or resizing it with learned potentials"}, "values": {"mean_charges_e": {"V": 0.7, "Rh": -2.02, "Pt": -2.33}, "charges_of_unlike_sites_e": {"V1": 0.67, "V2": 0.73, "V3": 0.68, "V4": 0.73, "V5": 0.7}, "mean_basin_volumes_Å3": {"V": 10.9, "Rh": 20.5, "Pt": 22.3}}, "ground_state": {"method": "r²SCAN", "program": "our DFT code", "energy_above_hull_meV_per_atom": 2, "magnetic_order": "none"}, "run_times": {"this_property": ["Our DFT code, r²SCAN single point with Bader charges (16 atoms, 448 k-points): 26 s on 16 vCPUs (AMD EPYC)."]}}